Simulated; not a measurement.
{"formula": "Fr2RuF6", "space_group": "P-3m1", "property": "relaxed structure and formation energy", "method": {"name": "r²SCAN", "program": "dft", "known_error": "On oxides and halides in our tests, it missed measured formation enthalpies by 0.07 eV per atom and volumes by 1% on average."}, "notes": ["A learned potential took the relaxation's first steps, and DFT finished it. No distortion of lower symmetry was looked for, except any that an order of spins or orbitals brings, so the crystal may be unstable against one.", "The values with spin–orbit coupling rest on a further run, with no atom moved and the spins started along c. All the others leave it out.", "The hull is built from a list of measured and predicted phases of these elements, in the same method. Most of those were relaxed by a learned potential and then loosely by DFT, which in a few left the potential's cell as it was.", "The formation energy is relative to bcc Fr (a calculated form, as the solid has never been made), hcp Ru and F₂ molecules.", "Rough estimates, from structures that learned potentials relaxed, put some other structures of this formula higher, and DFT didn't calculate them.", "Nearly all the compounds of Fr from which the hull is built are copies of like elements' compounds, so a missing competing phase is likelier than usual.", "Francium has no stable isotope, so this crystal is radioactive.", "Its gap is called direct or indirect in the zone of the magnetic cell, which is twice as large as the crystal's primitive cell and folds its bands.", "The magnetic orders were compared without spin–orbit coupling, which is strong on Ru, and can change which is lowest.", "r²SCAN can choose the wrong magnetic order, or give one to a crystal that really has none."], "caution": "Some of these results are doubtful; see the notes after them.", "structure": {"cell": {"a": 6.352, "c": 5.099}, "sites": [["Fr", "2d", "1/3", "2/3", 0.2948], ["Ru", "1a", 0, 0, 0], ["F", "6i", 0.1453, 0.8547, 0.7872]], "relaxed_in": "r²SCAN", "before_relaxation": {"source": "a guess, made by putting other elements into another crystal's structure, with its cell estimated from like compounds, by learned potentials and a fit to DFT's volumes", "space_group": "P-3m1", "cell": {"a": 6.281, "c": 5.063}, "sites": [["Fr", "2d", "1/3", "2/3", 0.2968], ["Ru", "1a", 0, 0, 0], ["F", "6i", 0.151, 0.849, 0.7875]]}}, "values": {"formation_energy_eV_per_atom": -2.576, "energy_above_hull_meV_per_atom": 0, "band_gap_eV": 0.67, "gap_is_direct": true, "least_direct_gap_eV": 0.67, "density_g_per_cm3": 6.16, "volume_Å3_per_atom": 19.8, "magnetic_order": "antiferromagnetic", "kind_of_order_is_decided_in_this_method": false, "net_moment_μB_per_formula_unit": 0.0, "formation_energy_with_spin_orbit_eV_per_atom": -2.576, "band_gap_with_spin_orbit_eV": 0.67, "dimensions_of_bonding": 3, "is_polar": false, "nearest_neighbours_Å": {"Ru–F": 1.93, "Fr–F": 3.21}, "neighbours": {"Fr": "12 F (6 at 3.21, 3 at 3.25 and 3 at 3.31 Å) [FrF₁₂ anticuboctahedron]", "Ru": "6 F at 1.93 Å [RuF₆ octahedron]", "F": "1 Ru at 1.93 Å and 4 Fr (2 at 3.21, 1 at 3.25 and 1 at 3.31 Å)"}, "shortest_distances_of_other_pairs_Å": {"Fr–Ru": 3.96}, "lowest_mixture_of_other_formulas": [{"formula": "Fr3RuF7", "space_group": "P4/mbm", "share_of_atoms": 0.667, "formation_energy_eV_per_atom": -2.615, "structure_is_by_analogy": true}, {"formula": "FrRuF6", "space_group": "R-3m", "share_of_atoms": 0.323, "formation_energy_eV_per_atom": -2.383, "structure_is_by_analogy": true}, {"formula": "Ru", "share_of_atoms": 0.01}], "energy_above_that_mixture_meV_per_atom": -62}, "notes_on_the_results": {"notes": ["The lowest orders that were compared lie within 1 meV per magnetic atom of each other, so in this method the crystal would order only below about 10 K, if at all, unless other pairs of spins couple more strongly.", "The relaxed crystal is itself among the listed phases, one built by analogy with a form of Cs₂TcF₆.", "The magnetic order is undecided, since the lowest states are too close to rank with confidence.", "A distortion to a lower symmetry strains the crystal by up to 0.9% and shifts atoms by up to 0.05 Å, which is averaged out in the structure that is given. Before that averaging, Ru has 6 F (4 at 1.92 and 2 at 1.95 Å).", "Without a U, the gap in r²SCAN of a compound with moments on an open d shell can be several times too narrow."]}, "run_times": {"relaxation_and_ground_state": ["The learned potential PET-MAD, first guess at the structure, which DFT may not use (9 atoms): 11 s on 4 vCPUs (AMD EPYC).", "r²SCAN single point, 13 runs: from 11 s (9 atoms, 80 k-points, spin-polarised) to 38 s (9 atoms, 80 k-points, spin-polarised, light settings) on 4 vCPUs, summing to 5.2 min.", "r²SCAN single point, 7 runs (spin-polarised): from 12 s (9 atoms, 576 k-points) to 19 s (9 atoms, 243 k-points) on 16 vCPUs, summing to 1.8 min.", "r²SCAN relaxation, 3 runs (spin-polarised): from 41 s (9 atoms, 252 k-points, 8 steps) to 3.8 min (18 atoms, 60 k-points, 10 steps) on 16 vCPUs, summing to 5.4 min.", "r²SCAN single point with band energies, 3 runs (18 atoms, spin-polarised): from 9 s (36 k-points, bands at 9 k-points) to 69 s (120 k-points, bands at 125 k-points) on 16 vCPUs, summing to 94 s.", "r²SCAN+SOC single point with band energies (18 atoms, 36 k-points, bands at 9 k-points): 1.8 min on 16 vCPUs (AMD EPYC).", "Together these used 3.1 vCPU-hours."]}}